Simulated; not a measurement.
{"material": "Fd-3m Ag₂MoO₄(110) on Pbam Ca₂SnO₄(101)", "family": "junctions of semiconductors and insulators", "design": {"substrate": "Ca2SnO4", "film": "Ag2MoO4", "fit": 1}, "method": "One abrupt interface between two stoichiometric slabs in vacuum, at 0 K, with the film strained to the substrate. Indices are on the axes of each space group's standard setting. Each crystal was relaxed beforehand in r²SCAN+rVV10 in VASP. The learned potential PET-MAD ranked its faces and endings, and with D3 chose the arrangement, and but for magnetic metals and some other magnets set the film's thinning and inner displacements and each slab's far face, which DFT holds as they are. r²SCAN+rVV10 in our DFT code (PAW, 480 eV, dipole correction) relaxed up to 6 Å on each side of the interface, and the same atoms of each slab alone, for up to three pairs of endings. The values are those of the pair with the highest work of separation less the cost of its two cuts, which is the potential's less what the bare slabs gain in DFT. Band edges are those of the unstrained bulk crystals in HSE06, plus any spin–orbit shift from r²SCAN in VASP, lined up by the atoms' potentials in each slab's middle, and followed to the interface along any field there.", "check_against_measurements": {"summary": "The valence offsets were compared with published measurements on 103 pairs, whatever face was measured, and the conduction offsets on 40, many of them derived from measured gaps. They were 0.91 and 0.93 eV off (root mean square). Half of the valence offsets were within 0.38 eV, but 19 missed by over 1 eV, and the worst by 3.9 eV. Sorted afterwards, those with a face that is said to be made neutral by a partly filled plane, or with a warning of a field, did no better than predicting no change, and those with a gap of over 6 eV were about 1.2 eV off. The work and the dipole are unchecked. About a fifth of the library was added after this comparison: most of its magnets, ordered alloys and semimetals, every crystal of over 24 atoms, and those with Pr, Nd or a noble gas.", "properties": {"valence offset": {"bar": "missed, with a mean error in a change of 0.92 eV, against a bar of 0.35 and 1.76 for predicting no change", "least_change_taken_as_resolved": "0.95 eV"}, "conduction offset": {"bar": "missed, with a mean error in a change of 0.70 eV, against a bar of 0.35 and 1.42 for predicting no change", "least_change_taken_as_resolved": "0.95 eV"}}}, "known_limit": "Our DFT code often warns that a k-mesh, which is shifted off Γ, lacks the crystal's symmetry. For 107 bulk crystals with that warning, the HSE06 gaps were within 0.1 eV of VASP's. Its effect on the slabs is untested.", "warnings": ["Nothing tests how far the two crystals would react in time, or whether this interface could be grown. Other faces, endings or oxygen contents can give very different values."], "caution": "Some of these results are doubtful; see the notes after them.", "substrate": {"formula": "Ca2SnO4", "space_group": "Pbam", "lattice_lengths_A": [5.748, 9.68, 3.268], "face": "(101)", "cells_in_the_ending": 1, "outer_planes_before_relaxing": "O, CaO at 0.5 Å, CaSn at 0.9 Å, O₂ at 1.3 Å (the cut goes through a plane of O₃, and leaves it partly filled, with O)", "on_the_relaxed_bare_face": "each element's outermost atom lies at a depth of 0.0 Å for O, 0.2 Å for Ca and 0.6 Å for Sn", "hse06_gap_eV": 4.47, "r2scan_rvv10_gap_without_spin_orbit_coupling_eV": 3.46, "spin_orbit_coupling_included": true, "bare_ionisation_energy_eV": 6.29, "bare_electron_affinity_eV": 1.82}, "film": {"formula": "Ag2MoO4", "space_group": "Fd-3m", "lattice_lengths_A": [9.24, 9.24, 9.24], "face": "(110)", "cells_in_the_ending": 1, "outer_planes_before_relaxing": "AgO₂, Ag₂Mo₂O₄ at 1.6 Å (the cut goes through a plane of Ag₂O₄, and leaves it partly filled, with AgO₂)", "on_the_relaxed_bare_face": "each element's outermost atom lies at a depth of 0.0 Å for O, 0.5 Å for Ag and 1.2 Å for Mo", "note": "The lattice lengths are the unstrained crystal's, and the bare levels the strained film's.", "hse06_gap_eV": 3.5, "r2scan_rvv10_gap_without_spin_orbit_coupling_eV": 2.34, "spin_orbit_coupling_included": true, "bare_ionisation_energy_eV": 7.05, "bare_electron_affinity_eV": 3.56}, "fit": "1 cell of Ag₂MoO₄(110) on 1 of Ca₂SnO₄(101), with [1-10] along [10-1], in 64.0 Å² and 175 atoms; the film is strained by +4.8% and +1.2% in the plane and −3.3% along its normal", "values": {"valence_offset_eV": 0.01, "conduction_offset_eV": -0.97, "work_of_separation_J_per_m2": 1.56, "shortest_distance_across_A": 2.09, "interface_dipole_eV": 0.77, "alignment": "between types I and II, as the two valence edges are nearly level"}, "standard_errors": {}, "definitions": {"valence_offset_eV": "The film's valence edge less the substrate's.", "conduction_offset_eV": "The film's conduction edge less the substrate's.", "work_of_separation_J_per_m2": "The energy to part the interface into two relaxed slabs, with the film still strained.", "shortest_distance_across_A": "The shortest distance between an atom of the substrate and one of the film.", "interface_dipole_eV": "How far joining raises the film's levels against the substrate's, from where a common vacuum level puts them."}, "search": ["the learned potential PET-MAD, with D3's dispersion, relaxed 32 placings, and has a work of separation of 1.56 J/m² for this one", "Ca₂SnO₄ ends, before relaxing and in one cell of its face, in O, CaO at 0.5 Å, CaSn at 0.9 Å, O₂ at 1.3 Å (the cut goes through a plane of O₃, and leaves it partly filled, with O)", "Ag₂MoO₄ ends, before relaxing and in one cell of its face, in AgO₂, Ag₂Mo₂O₄ at 1.6 Å (the cut goes through a plane of Ag₂O₄, and leaves it partly filled, with AgO₂)"], "other_endings": [], "bonding": "shortest distance across 2.09 Å (Ag–O, the film's atom first); contacts within 1.17 times their covalent radii and 0.7 Å of both atoms' shortest: Ag–O 4.7 per nm² at 2.09–2.19 Å, O–Sn 1.6 per nm² at 2.27 Å, O–Ca 6.2 per nm² at 2.44–2.77 Å", "structure": {"cell_A": [[6.612, 0.0, 0.0], [0.0, 9.68, 0.0], [0.0, 0.0, 50.4]], "symbols": "O O Ca Sn Ca O O O O Ca Sn Ca O O O O Ca Sn Ca O O O O Ca Sn Ca O O O O Ca Sn Ca O O O O Ca Sn Ca O O O O Ca Sn Ca O O O O Ca Sn Ca O O O O Ca Sn Ca O O O O Ca Sn Ca O O O O Ca Sn Ca O O O O Ca Sn Ca O O O O Ca Sn Ca O O Ag O O Ag Ag Mo Mo O O O O O O Ag Ag O O Ag Ag Mo Mo O O O O O O Ag Ag O O Ag Ag Mo Mo O O O O O O Ag Ag O O Ag Ag Mo Mo O O O O O O Ag Ag O O Ag Ag Mo Mo O O O O O O Ag Ag O O Ag Ag Mo Mo O O O O O O Ag", "substrate_atoms": 91, "positions_from_the_learned_potential_A": [[1.82, 4.42, 6.57], [5.6, 3.1, 6.57], [2.65, 6.39, 6.8], [6.51, 4.74, 7.13], [3.4, 2.91, 7.03], [0.43, 6.71, 7.23], [4.24, 0.36, 7.74], [4.54, 5.5, 7.73], [1.66, 1.76, 8.02], [5.3, 7.93, 8.14], [2.44, 0.05, 8.59], [6.0, 1.69, 8.38], [2.93, 7.76, 8.64], [0.11, 4.41, 9.16], [0.43, 9.14, 9.16], [4.08, 3.01, 9.33], [1.09, 6.63, 9.6], [4.74, 4.87, 9.77], [1.83, 3.11, 9.96], [5.44, 6.75, 10.17], [2.65, 0.42, 10.59], [2.83, 5.35, 10.56], [0.0, 1.85, 10.77], [3.62, 7.9, 11.02], [0.64, 9.67, 11.22], [4.36, 1.8, 11.36], [1.34, 7.8, 11.6], [5.1, 4.36, 11.84], [5.33, 9.21, 11.97], [2.47, 2.97, 12.22], [6.11, 6.6, 12.41], [3.15, 4.84, 12.61], [0.2, 3.08, 12.81], [3.84, 6.71, 13.0], [0.98, 0.48, 13.26], [1.21, 5.32, 13.39], [4.97, 1.87, 13.64], [2.0, 7.92, 13.83], [5.65, 0.0, 14.03], [2.7, 1.76, 14.23], [6.34, 7.81, 14.42], [3.48, 4.36, 14.68], [3.71, 9.21, 14.81], [0.86, 2.97, 15.06], [4.5, 6.6, 15.25], [1.54, 4.84, 15.45], [5.2, 3.08, 15.65], [2.22, 6.71, 15.84], [5.98, 0.48, 16.1], [6.21, 5.32, 16.23], [3.35, 1.87, 16.48], [0.38, 7.92, 16.67], [4.04, 0.0, 16.87], [1.08, 1.76, 17.07], [4.72, 7.81, 17.26], [1.87, 4.36, 17.52], [2.1, 9.21, 17.65], [5.85, 2.97, 17.9], [2.88, 6.6, 18.09], [6.54, 4.84, 18.29], [3.58, 3.08, 18.49], [0.61, 6.71, 18.68], [4.36, 0.48, 18.94], [4.61, 5.31, 19.06], [1.74, 1.88, 19.3], [5.36, 7.92, 19.54], [2.42, 0.01, 19.7], [6.07, 1.76, 19.93], [3.09, 7.82, 20.1], [0.27, 4.35, 20.34], [0.46, 9.24, 20.41], [4.25, 2.96, 20.75], [1.25, 6.6, 20.91], [4.97, 4.81, 21.13], [1.97, 3.04, 21.31], [5.61, 6.67, 21.55], [2.71, 0.51, 21.74], [3.01, 5.36, 21.79], [0.11, 1.89, 22.22], [3.68, 7.93, 22.39], [0.75, 9.67, 22.46], [4.42, 1.73, 22.85], [1.45, 7.86, 22.86], [5.23, 4.31, 23.21], [5.46, 9.18, 23.13], [2.65, 3.02, 23.51], [6.35, 6.7, 23.8], [3.26, 4.88, 23.76], [0.49, 3.09, 24.29], [4.06, 6.6, 24.39], [1.37, 5.24, 24.48], [1.38, 4.46, 43.35], [4.8, 5.46, 43.83], [1.73, 6.58, 43.64], [0.04, 1.1, 42.32], [3.56, 1.16, 42.21], [4.93, 4.28, 42.62], [1.8, 7.61, 42.24], [3.22, 8.67, 42.36], [3.33, 3.39, 42.52], [0.31, 8.61, 42.14], [6.29, 3.13, 43.08], [1.96, 6.55, 40.78], [5.28, 5.13, 41.11], [5.13, 8.53, 40.74], [1.95, 3.89, 40.61], [1.78, 1.41, 40.56], [5.16, 1.95, 40.57], [3.73, 6.42, 39.26], [0.11, 6.4, 39.33], [1.94, 0.36, 39.13], [5.27, 2.91, 39.11], [0.18, 3.86, 39.09], [0.53, 8.97, 39.09], [3.82, 3.94, 38.99], [3.44, 9.08, 39.25], [5.27, 1.8, 37.72], [1.96, 1.43, 37.71], [1.96, 4.03, 37.59], [5.27, 8.88, 37.59], [5.27, 6.27, 37.47], [1.96, 6.65, 37.48], [0.31, 1.62, 36.01], [3.62, 1.61, 36.01], [5.27, 5.25, 36.01], [1.96, 7.66, 36.01], [3.44, 8.65, 36.01], [3.79, 4.26, 36.02], [0.49, 8.66, 36.01], [0.13, 4.26, 36.02], [1.96, 6.64, 34.56], [5.27, 6.27, 34.55], [5.27, 8.87, 34.43], [1.96, 4.04, 34.43], [1.96, 1.43, 34.31], [5.27, 1.81, 34.32], [3.62, 6.46, 32.85], [0.31, 6.45, 32.85], [1.96, 0.41, 32.85], [5.27, 2.82, 32.85], [0.13, 3.81, 32.85], [0.49, 9.1, 32.86], [3.8, 3.82, 32.85], [3.44, 9.1, 32.85], [5.27, 1.8, 31.4], [1.96, 1.43, 31.39], [1.96, 4.03, 31.27], [5.27, 8.88, 31.27], [5.27, 6.27, 31.15], [1.96, 6.65, 31.16], [0.29, 1.57, 29.6], [3.34, 1.7, 29.74], [5.34, 5.28, 29.68], [2.0, 7.7, 29.72], [3.46, 8.73, 29.75], [3.9, 4.26, 29.58], [0.56, 8.74, 29.64], [0.19, 4.23, 29.7], [2.08, 6.63, 28.33], [5.38, 6.43, 28.33], [5.22, 8.87, 28.13], [1.75, 3.67, 28.14], [0.85, 1.23, 27.25], [4.79, 1.61, 28.1], [4.42, 6.46, 26.46], [1.54, 5.98, 26.42], [1.37, 9.66, 26.13], [4.87, 2.71, 26.68], [6.21, 3.85, 26.74], [0.25, 8.27, 26.12], [3.36, 3.62, 26.52], [2.99, 9.14, 26.59], [5.16, 1.83, 25.16], [1.35, 0.71, 24.5], [4.7, 9.11, 25.21]], "relaxed_positions_A": [[1.82, 4.42, 6.57], [5.6, 3.1, 6.57], [2.65, 6.39, 6.8], [6.51, 4.74, 7.13], [3.4, 2.91, 7.03], [0.43, 6.71, 7.23], [4.24, 0.36, 7.74], [4.54, 5.5, 7.73], [1.66, 1.76, 8.02], [5.3, 7.93, 8.14], [2.44, 0.05, 8.59], [6.0, 1.69, 8.38], [2.93, 7.76, 8.64], [0.11, 4.41, 9.16], [0.43, 9.14, 9.16], [4.08, 3.01, 9.33], [1.09, 6.63, 9.6], [4.74, 4.87, 9.77], [1.83, 3.11, 9.96], [5.44, 6.75, 10.17], [2.65, 0.42, 10.59], [2.83, 5.35, 10.56], [0.0, 1.85, 10.77], [3.62, 7.9, 11.02], [0.64, 9.67, 11.22], [4.36, 1.8, 11.36], [1.34, 7.8, 11.6], [5.1, 4.36, 11.84], [5.33, 9.21, 11.97], [2.47, 2.97, 12.22], [6.11, 6.6, 12.41], [3.15, 4.84, 12.61], [0.2, 3.08, 12.81], [3.84, 6.71, 13.0], [0.98, 0.48, 13.26], [1.21, 5.32, 13.39], [4.97, 1.87, 13.64], [2.0, 7.92, 13.83], [5.65, 0.0, 14.03], [2.7, 1.76, 14.23], [6.34, 7.81, 14.42], [3.48, 4.36, 14.68], [3.71, 9.21, 14.81], [0.86, 2.97, 15.06], [4.5, 6.6, 15.25], [1.54, 4.84, 15.45], [5.2, 3.08, 15.65], [2.22, 6.71, 15.84], [5.98, 0.48, 16.1], [6.21, 5.32, 16.23], [3.35, 1.87, 16.48], [0.38, 7.92, 16.67], [4.04, 0.0, 16.87], [1.08, 1.76, 17.07], [4.72, 7.81, 17.26], [1.87, 4.36, 17.52], [2.1, 9.21, 17.65], [5.85, 2.97, 17.9], [2.88, 6.6, 18.09], [6.54, 4.84, 18.29], [3.58, 3.08, 18.49], [0.61, 6.71, 18.68], [4.36, 0.48, 18.94], [4.61, 5.31, 19.07], [1.74, 1.87, 19.31], [5.36, 7.91, 19.53], [2.43, 0.01, 19.7], [6.06, 1.76, 19.92], [3.1, 7.82, 20.1], [0.27, 4.35, 20.35], [0.46, 9.23, 20.42], [4.24, 2.96, 20.76], [1.25, 6.6, 20.91], [4.97, 4.81, 21.12], [1.96, 3.04, 21.31], [5.61, 6.67, 21.55], [2.7, 0.5, 21.75], [3.01, 5.37, 21.81], [0.11, 1.88, 22.23], [3.68, 7.92, 22.39], [0.75, 9.66, 22.46], [4.42, 1.73, 22.84], [1.45, 7.85, 22.88], [5.23, 4.3, 23.21], [5.46, 9.17, 23.16], [2.64, 3.01, 23.51], [6.34, 6.68, 23.77], [3.26, 4.86, 23.77], [0.48, 3.1, 24.28], [4.07, 6.59, 24.41], [1.36, 5.24, 24.47], [1.4, 4.46, 43.34], [4.82, 5.46, 43.82], [1.75, 6.58, 43.63], [0.06, 1.1, 42.31], [3.57, 1.16, 42.2], [4.95, 4.28, 42.61], [1.82, 7.61, 42.23], [3.23, 8.68, 42.35], [3.34, 3.4, 42.51], [0.33, 8.61, 42.13], [6.3, 3.13, 43.07], [1.97, 6.55, 40.78], [5.29, 5.13, 41.1], [5.14, 8.53, 40.73], [1.96, 3.89, 40.6], [1.8, 1.41, 40.55], [5.17, 1.95, 40.56], [3.74, 6.42, 39.25], [0.12, 6.4, 39.32], [1.95, 0.37, 39.13], [5.28, 2.91, 39.1], [0.19, 3.86, 39.08], [0.54, 8.97, 39.08], [3.84, 3.94, 38.98], [3.46, 9.08, 39.24], [5.28, 1.8, 37.71], [1.98, 1.43, 37.7], [1.98, 4.04, 37.58], [5.29, 8.88, 37.58], [5.29, 6.27, 37.46], [1.98, 6.65, 37.47], [0.32, 1.62, 36.0], [3.63, 1.61, 36.0], [5.28, 5.25, 36.0], [1.98, 7.66, 36.0], [3.46, 8.65, 36.0], [3.81, 4.26, 36.01], [0.51, 8.66, 36.0], [0.15, 4.26, 36.01], [1.98, 6.64, 34.55], [5.28, 6.27, 34.54], [5.29, 8.88, 34.42], [1.98, 4.04, 34.42], [1.98, 1.43, 34.3], [5.28, 1.81, 34.31], [3.63, 6.46, 32.84], [0.33, 6.45, 32.84], [1.98, 0.41, 32.84], [5.29, 2.82, 32.84], [0.15, 3.81, 32.84], [0.5, 9.1, 32.85], [3.81, 3.82, 32.84], [3.46, 9.1, 32.85], [5.28, 1.8, 31.39], [1.98, 1.43, 31.38], [1.98, 4.04, 31.26], [5.29, 8.88, 31.26], [5.29, 6.27, 31.14], [1.98, 6.65, 31.15], [0.26, 1.56, 29.57], [3.33, 1.71, 29.71], [5.33, 5.26, 29.68], [2.02, 7.7, 29.71], [3.48, 8.73, 29.75], [3.88, 4.26, 29.6], [0.57, 8.75, 29.66], [0.17, 4.21, 29.72], [2.08, 6.63, 28.32], [5.39, 6.41, 28.34], [5.21, 8.88, 28.11], [1.73, 3.75, 28.09], [0.93, 1.38, 27.29], [4.78, 1.63, 28.09], [4.48, 6.47, 26.45], [1.56, 6.07, 26.38], [1.39, 9.75, 26.19], [4.84, 2.74, 26.67], [6.15, 3.91, 26.74], [0.24, 8.39, 26.29], [3.33, 3.65, 26.45], [3.01, 9.19, 26.65], [5.17, 1.86, 25.16], [1.34, 0.71, 24.53], [4.66, 9.1, 25.19]], "largest_force_eV_per_A": 0.042}, "notes_on_the_results": {"warnings": ["Ca₂SnO₄'s bare levels, and so the dipole, are those of its partly filled plane, and may be far from a real surface's. So may the line-up, where the crystals hardly bond.", "Ag₂MoO₄'s bare levels, and so the dipole, are those of its partly filled plane, and may be far from a real surface's. So may the line-up, where the crystals hardly bond.", "The joined cell has rearranged, moving an atom of Ag in Ag₂MoO₄ by 1.3 Å, and another search could end elsewhere.", "Alone, the slab of Ag₂MoO₄ has rearranged, moving an atom of O by 1.4 Å. Its bare levels are that slab's, and the work is measured against it."]}, "run_times": ["structure search with the learned potential PET-MAD and D3 (175 atoms): 567 s on 16 vCPUs (AMD EPYC).", "r²SCAN+rVV10 potentials and edges of a bulk crystal in our DFT code, 2 runs (14 atoms): 8 to 17 s each on 16 vCPUs (Intel Xeon).", "HSE06 band edges of a bulk crystal in our DFT code, 2 runs (14 atoms): 13 s each on 16 vCPUs (AMD EPYC).", "r²SCAN+rVV10 relaxation of a slab in our DFT code, 3 runs (84 to 175 atoms): 62 to 3,033 s each on 16 vCPUs (AMD EPYC).", "r²SCAN+rVV10 single point of a slab in our DFT code, 3 runs (84 to 175 atoms): 59 to 239 s each on 16 vCPUs (AMD EPYC)."]}